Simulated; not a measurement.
{"formula": "La2Pt4AlSn3", "space_group": "P-4m2", "property": "orbital make-up of the electronic states", "method": {"name": "r²SCAN, with Löwdin's projections of the states", "program": "our DFT code", "known_error": "In our tests on 61 crystals, our DFT code and VASP agreed within 0.05 eV on a centre and 1 point on a share nine times in ten, but another choice of orbitals often changes a share by 10 to 60% of itself, and typically moves a centre by 0.1 eV, or by 0.3 for an early metal's d and 0.7 for a metal's p."}, "notes": ["Our DFT code projects the states on free atoms' orbitals, made orthogonal by Löwdin's method, and our own script averages over energy, so counts and shares are approximate.", "A shell's centre is the mean energy of the middle 80% of its filled states, over all its element's atoms, and its marks are the means around their 10% and 90% points. Its count includes its share of the bonds, so a formally empty shell has one too.", "Energies are from the Fermi level, and states are counted down to −12 eV, or −17 for La 5d, Al 3p, Sn 5s and Sn 5p. A shell may have gaps between its marks, so its centre is a mean and needn't be a level. Weight in a distant band can pull a mark far out, and the centre too.", "Densities of states are of both spins, and are converged to about 5%, except beside narrow peaks and in dips. Those at the Fermi level are averaged over about 0.1 eV, so beside a steep edge they take in its tail.", "The rest of the states lies in shells that aren't named, such as most elements' outer s, or in no orbital, as between the atoms. Most metals' empty p shells aren't projected on, so their neighbours' counts and shares take in part of that weight.", "The d shell of La is wide enough to take in part of the neighbours' states, so its weight in the filled states and at the Fermi level can be too high.", "The f shell of La is empty in the free atom, so its count is mixed in from other states, and its weight in the filled states and at the Fermi level depends much on the projection.", "These states are calculated without spin–orbit coupling, which would split Pt 5d and Sn 5p."], "structure": {"cell": {"a": 4.544, "c": 10.649}, "sites": [["La", "2g", 0, 0.5, 0.2512], ["Pt", "1a", 0, 0, 0], ["Pt", "1b", 0.5, 0.5, 0], ["Pt", "2g", 0, 0.5, 0.6231], ["Al", "1c", 0.5, 0.5, 0.5], ["Sn", "1d", 0, 0, 0.5], ["Sn", "2g", 0, 0.5, 0.8688]], "relaxed_in": "r²SCAN", "starting_structure": "a guess, made by putting other elements into a known structure and scaling its cell"}, "values": {"filled_shells": {"La 5d": {"electrons_per_atom": 2.1, "centre_eV": -2.42, "lower_mark_eV": -6.9, "upper_mark_eV": -0.3}, "La 4f": {"electrons_per_atom": 0.2, "centre_eV": -1.93, "lower_mark_eV": -4.8, "upper_mark_eV": -0.2}, "Pt 5d": {"electrons_per_atom": 9.1, "centre_eV": -3.53, "lower_mark_eV": -5.0, "upper_mark_eV": -1.9}, "Al 3p": {"electrons_per_atom": 2.1, "centre_eV": -3.12, "lower_mark_eV": -7.6, "upper_mark_eV": -0.4}, "Sn 5s": {"electrons_per_atom": 1.3, "centre_eV": -8.06, "lower_mark_eV": -9.6, "upper_mark_eV": -2.5}, "Sn 5p": {"electrons_per_atom": 2.7, "centre_eV": -3.41, "lower_mark_eV": -5.9, "upper_mark_eV": -0.6}}, "states_at_the_fermi_level_per_eV_per_atom": 0.52, "mean_states_per_eV_per_atom_in_ranges_from_the_fermi_level": {"−1.5 to 0 eV": 0.55, "−0.3 to 0 eV": 0.49, "0 to 0.3 eV": 0.54, "0 to 1.5 eV": 0.39}, "shares_at_the_fermi_level_percent": {"La 5d": 31, "Sn 5p": 24, "Pt 5d": 23, "Al 3p": 9, "La 4f": 3, "Sn 5s": 2, "the rest": 8}, "states_at_the_fermi_level_per_eV_per_atom_of_its_element": {"La 5d": 0.81, "La 4f": 0.087, "Pt 5d": 0.3, "Al 3p": 0.49, "Sn 5s": 0.029, "Sn 5p": 0.41}}, "ground_state": {"method": "r²SCAN", "program": "our DFT code", "energy_above_hull_meV_per_atom": 43, "magnetic_order": "none"}, "notes_on_the_results": {"notes": ["Within 1.5 eV of the Fermi level the density of states, per eV and atom and averaged over about 0.1 eV, is highest (0.91) at −0.65 eV. It stays above half of that from −0.97 to +0.33 eV. Within 1.5 eV of the Fermi level it is lowest (0.29) at +1.30 eV."]}, "run_times": {"this_property": ["Our DFT code, r²SCAN single point with density of states (10 atoms, 256 k-points, 1,575-point k-mesh for the density of states): 46 s on 16 vCPUs (AMD EPYC)."]}}